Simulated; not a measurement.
{"property": "local vibrational modes of a defect", "host": "4H-SiC", "formula": "SiC", "defect": "Cl on a site of C", "symbol": "Cl_C", "charge": "+1", "space_group_of_the_host": "P6_3mc", "series": ["Local modes of an atom on a site of C in 4H-SiC", "Local modes of Cl_C in 4H-SiC, by charge", "Local modes of Cl_C(+1) across hosts"], "method": "Every value is calculated by DFT, and not measured, in the plane-wave PAW program VASP 6.6.1, and is in the meta-GGA r²SCAN unless it's under another method's name. The cell has 160 sites, on the lattice of r²SCAN in our DFT code, with one mean-value k-point, a cutoff of 500 eV and the PAW files C_GW_new, Cl_GW and Si. Its charge has a uniform background, and its forces no correction for that. Each run began with a rough one in PBEsol, from neutral atoms, whose mismatch in charge can set off a BRMIX warning there. The form and spin that it starts from were the lowest at this charge in HSE06, in a search of many sites, shapes and spins in our DFT code, on an earlier build, in which this charge is stable for some Fermi levels. That leaves out states whose carrier spreads into the host's bands. Such a search misses a lower form in about 4% of cases. r²SCAN relaxed that start, and moved the light atom (Cl#1) by ±0.02 Å along three axes. The other force constants began as the perfect supercell's in r²SCAN, with guessed springs for new bonds. Those that a local mode needs were then calculated, by further moves along it, until at least 95% of it lay along calculated moves. That analysis is by our own code. To compare methods, r²SCAN, the screened hybrid HSE06 and the GGAs PBEsol and RPBE were each set to relax the defect in a cell of 96 sites with one k-point, and to move one light atom there along its stiffest axis. All keep that one lattice. Each method's own would change its values. There is no dispersion term, spin–orbit coupling, temperature or zero-point expansion of the lattice.", "lab_check": "For modes of heavier atoms, r²SCAN passed a check against 45 measured lines in semiconductors, with none in an oxide. It found no mode for one. Its harmonic values of the rest were 2.0% off on average and 9% at worst, and its changes between defects in one host were 8% off, with the right sign in 269 of the 270 that were over 3%. HSE06 was about 2% off, and PBEsol and RPBE 3 to 4% too low. Over both H and heavier atoms, 45 isotope shifts were 4.6% off. Most of the measured lines were read in abstracts, reviews and tables, and no mode in a gap of the host's bands was among them.", "known_error": "Most defects' modes in such crystals differ by under 3% between this cell and a smaller one. But among those for which the smaller was given up, as here, they differed by up to 15%, and no cell larger than this one was tried. Harder PAW files at 950 eV changed 115 defects' modes by 0.5% on average and 7% at most. Moving every atom changed three defects' by at most 0.2%. A mode near a band's edge can count as local in one cell and not in another, and one can be missed if it's weakly localised, above all in a gap, or if it lies mostly on a displaced neighbour. Under 1,000 cm⁻¹ HSE06's values, which come from its forces, are now and then rough. ", "definitions": "A local mode here lies outside the perfect crystal's phonon bands (over 1% above their top, or in a gap and 2.5% clear of them), and has at least 30% of its kinetic energy on the light atoms and their neighbours. The defect's other atoms may have modes of their own, which are given apart, and only where they were calculated and lie over 2% above the bands. The point group is that of the atoms within about 3 Å of the defect, to 0.05 Å. Modes that it makes degenerate are given as one, at their mean, since the cell's shape and its k-points can split them, and can lower the point group too. Wavenumbers are harmonic unless they're called anharmonic, and are for each element's commonest isotope. Whether a mode shows in infrared absorption or Raman scattering isn't calculated. A light atom's force constants and own wavenumbers are with every other atom held, along its three principal axes, and aren't lines of a spectrum. Its quartiles are those of the wavenumbers among which its kinetic energy along that axis is shared once all atoms move. Inside the host's bands these are rough, since they rest mostly on the perfect crystal's force constants, and are no sharp lines. A small v is a vacancy.", "notes": ["In the search another spin lay within about 0.1 eV, so its spin is undecided.", "A smaller cell, of 96 sites, was tried first and given up. A light atom's bond came out 1.2% off the search's.", "PBEsol has no values, as by our test it relaxed to another structure, or put the unpaired electrons elsewhere."], "structure_in_r²SCAN": {"shape": "One Cl lies on a 4-fold site of C, with 4 Si at 2.24 to 2.61 Å. Of the host's other atoms, these have drawn together: Si–Si from 3.08 to 2.48 Å, Si–Si from 3.08 to 2.48 Å and Si–Si from 3.08 to 2.50 Å.", "point_group": "Cs", "atoms_Å": {"Cl#1": "0.000 0.000 0.000", "Si#2": "-0.003 -0.009 -2.244", "Si#3": "-1.839 -1.071 0.736", "Si#4": "1.847 -1.081 0.745", "Si#5": "-0.004 2.463 0.877"}, "largest_force_left_eV/Å": 0.006}, "electrons_in_r²SCAN": {"net_spin_μB": 0, "least_gap_within_one_spin_at_the_k_point_eV": 0.83, "energies_of_other_net_spins_above_it_unrelaxed_with_96_sites_and_one_k_point_eV": {"2 μB": 0.72}}, "top_of_the_host's_phonon_bands_in_r²SCAN": "956 cm⁻¹, from the force constants of a perfect cell of 160 sites. Those lack the long-range field of the longest longitudinal optical waves, which may lie higher, or in a gap. Without that field a gap among the optical bands can also close, and a mode in it then isn't listed.", "local_modes": "In r²SCAN none was found about Cl#1, whose motion is shared among the host's own modes, or only weakly localised.", "light_atoms_in_r²SCAN": [{"atom": "Cl#1", "neighbours_Å": {"Si#2": 2.244, "Si#3": 2.252, "Si#4": 2.266, "Si#5": 2.615}, "principal_axes": [{"axis": "-0.35 -0.31 0.88", "force_constant_eV/Å²": 11.4, "own_wavenumber_cm⁻¹": 297, "quartiles_cm⁻¹": [240, 280, 340]}, {"axis": "-0.94 0.11 -0.34", "force_constant_eV/Å²": 11.0, "own_wavenumber_cm⁻¹": 292, "quartiles_cm⁻¹": [240, 280, 320]}, {"axis": "-0.01 0.94 0.33", "force_constant_eV/Å²": 8.95, "own_wavenumber_cm⁻¹": 264, "quartiles_cm⁻¹": [200, 250, 270]}]}], "own_wavenumber_of_Cl#1_along_its_stiffest_axis": {"by_method_with_96_sites_and_one_k_point_cm⁻¹": {"r²SCAN": 294, "HSE06": 294, "RPBE": 282}, "methods'_range_as_%_of_their_mean": 4.3}, "bonds_by_method_with_96_sites_and_one_k_point_Å": {"mean from Cl#1 to Si#2, Si#3 and Si#4": {"r²SCAN": 2.266, "HSE06": 2.265, "RPBE": 2.308}}, "host_crystal": {"primitive_cell_Å": ["3.0779 0.0000 0.0000", "-1.5390 2.6655 0.0000", "0.0000 0.0000 10.0772"], "supercell_matrices": {"160 sites": [[0, 4, 0], [2, -1, -1], [-5, -2, 0]], "96 sites": [[4, 2, 0], [-2, 2, 0], [1, 2, 1]]}}, "run_times": ["r²SCAN relaxation, force constants and local modes, in VASP, in the small cell (96 atoms): 428 s on 16 vCPUs (AMD EPYC).", "r²SCAN relaxation, force constants and local modes, in VASP, in the main cell (160 atoms): 1,270 s on 16 vCPUs (AMD EPYC).", "r²SCAN relaxation and displacements, in VASP, in the small cell (96 atoms): 533 s on 16 vCPUs (Intel Xeon).", "HSE06 relaxation and displacements, in VASP, in the small cell (96 atoms): 479 s on 32 vCPUs (AMD EPYC).", "PBEsol relaxation and displacements, in VASP, in the small cell (96 atoms): 273 s on 16 vCPUs (AMD EPYC).", "RPBE relaxation and displacements, in VASP, in the small cell (96 atoms): 439 s on 16 vCPUs (Intel Xeon).", "r²SCAN single point at another spin, in VASP, in the small cell (96 atoms): 115 s on 16 vCPUs (AMD EPYC)."]}